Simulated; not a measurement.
{"series": "Pairs of Mg on a site of Hf with a defect on a site of O in polar orthorhombic HfO2, at the charge +2", "what_changes": "the partner", "about": "These values are gathered from the members' own records, and the series may have further members that aren't given here. A pair of members is compared in the methods that have both. The methods disagree on it if two put it in opposite orders, each by more than any stated margin, and it's otherwise too close to tell if one is within that margin. Signs are counted likewise. A percentage is null where the mean size is within the margin. Agreement between methods doesn't show that they're right.", "quantities": [{"quantity": "the relaxation volume with the Fermi level tied to the conduction band's edge, in Å³", "methods_and_checks": ["Plane-wave PAW DFT, from supercells' stresses, with each method on its own lattice. Against measurements, and as a share of their mean size, HSE06 missed the volumes of 12 dopants in Si, Ge, GaAs and diamond by 20% on average, the pressure shifts of 16 levels in Si, Ge, GaAs and InP by 19%, and the traceless dipoles of 6 defects in Si and diamond by 26%, with every clear sign right. Most of those levels' shifts are largely the band's own. No other host was checked, and so no oxide or nitride."], "members": [{"member": "C on a site of O", "HSE06": 7.2, "DD-r²SCAN": 7.4, "r²SCAN": 7.6}, {"member": "N on a site of O", "HSE06": 6.5, "DD-r²SCAN": 6.7, "r²SCAN": 6.9}], "agreement": {"margin": 0.7, "all methods": {"on_each_member's_sign": {"agree": 2, "disagree": 0}, "on_each_pair's_order": {"agree": 0, "disagree": 0, "too_close_to_tell": 1}}, "DD-r²SCAN against HSE06": {"on_each_member's_sign": {"agree": 2, "disagree": 0}, "on_each_pair's_order": {"agree": 0, "disagree": 0, "too_close_to_tell": 1}, "mean_difference": 0.2, "mean_absolute_difference_as_percent_of_the_mean_size": 2.9, "mean_absolute_difference_in_changes_between_members_as_percent_of_their_mean_size": 0.0}, "r²SCAN against HSE06": {"on_each_member's_sign": {"agree": 2, "disagree": 0}, "on_each_pair's_order": {"agree": 0, "disagree": 0, "too_close_to_tell": 1}, "mean_difference": 0.4, "mean_absolute_difference_as_percent_of_the_mean_size": 5.8, "mean_absolute_difference_in_changes_between_members_as_percent_of_their_mean_size": 0.0}}}]}